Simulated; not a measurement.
{"material": "Pm-3m CuAu₃(110) on F-43m YNiBi(110)", "family": "metals on semiconductors and insulators", "design": {"substrate": "YNiBi", "film": "CuAu3", "fit": 1}, "method": "One abrupt interface between two stoichiometric slabs in vacuum, at 0 K, with the film strained to the substrate. Indices are on the axes of each space group's standard setting. Each crystal was relaxed beforehand in r²SCAN+rVV10 in VASP. The learned potential PET-MAD ranked its faces and endings, and with D3 chose the arrangement, and but for magnetic metals and some other magnets set the film's thinning and inner displacements and each slab's far face, which DFT holds as they are. r²SCAN+rVV10 in our DFT code (PAW, 480 eV, dipole correction) relaxed up to 6 Å on each side of the interface, and the same atoms of each slab alone, for up to three pairs of endings. The values are those of the pair with the highest work of separation less the cost of its two cuts, which is the potential's less what the bare slabs gain in DFT. Band edges are those of the unstrained bulk crystals in HSE06, plus any spin–orbit shift from r²SCAN in VASP, lined up by the atoms' potentials in each slab's middle, and followed to the interface along any field there.", "check_against_measurements": {"summary": "The barriers were compared with published measurements on 249 pairs, whatever face was measured and with a pair's two barriers related by its measured gap, and were 0.45 eV off for electrons and 0.53 for holes (root mean square), with the largest misses on wide gaps. Their differences between two substrates under one metal beat predicting none, though for electrons only narrowly without the gaps of over 5 eV, but those between two metals on one substrate didn't: they were 0.44 eV off against 0.38, though 70% of those measured at 0.2 eV or more had the right sign. The works were compared with those of 62 pairs, mostly from liquid drops on ceramics or glass and then raised by 28% (the median by which the solid metals' calculated surface energies exceed their liquids' measured surface tensions), and were 0.76 J/m² too high on average, most of all on nitrides, SiC and diamond, and their differences were worse than predicting none (1.04 against 0.54 J/m²). The dipole is unchecked. Where two metals' barriers were calculated to differ by 0.65 eV or more, the measured difference was typically a third of that, so a ranking of metals is the calculation's, and may not hold in real contacts. The 25 electron barriers that were calculated at 0.6 eV or less, with 1.5 eV or more for holes, were 0.5 eV too low on average. About a fifth of the library was added after this comparison: most of its magnets, ordered alloys and semimetals, every crystal of over 24 atoms, and those with Pr, Nd or a noble gas. Eleven electron barriers with those metals, seven of them Cr's, were then 0.77 eV off, or 0.43 without Cr on BN, which was 2.2 eV too low. Three more were stopped unfinished.", "properties": {"electron barrier": {"bar": "missed, with an error in a change of substrate of 0.63 eV, against a bar of 0.40 and 1.31 for predicting no change", "least_change_taken_as_resolved": "0.65 eV"}, "hole barrier": {"bar": "missed, with an error in a change of substrate of 0.80 eV, against a bar of 0.40 and 1.71 for predicting no change", "least_change_taken_as_resolved": "0.8 eV"}}, "failed": {"a barrier's change between two metals on one substrate": "an error of 0.44 eV, against a bar of 0.40 and 0.38 for predicting no change", "work of separation": "an error in a change of 1.04 J/m², against a bar of 0.45 and 0.54 for predicting no change"}}, "known_limit": "Against measurements of liquid metals on crystals with a gap, this method's works of separation did worse than predicting no change. They are those of ideal, clean faces, and can be many times the measured ones, above all on diamond, SiC and nitrides. Our DFT code often warns that a k-mesh, which is shifted off Γ, lacks the crystal's symmetry. For 107 bulk crystals with that warning, the HSE06 gaps were within 0.1 eV of VASP's. Its effect on the slabs is untested.", "warnings": ["Spin–orbit coupling may close or invert YNiBi's gap, which these edges don't allow for, so they may be out by a few tenths of an eV.", "Nothing tests how far the two crystals would react in time, or whether this interface could be grown. Other faces, endings or oxygen contents can give very different values."], "caution": "Some of these results are doubtful; see the notes after them.", "substrate": {"formula": "YNiBi", "space_group": "F-43m", "lattice_lengths_A": [6.427, 6.427, 6.427], "face": "(110)", "cells_in_the_ending": 1, "outer_planes_before_relaxing": "YNiBi, YNiBi at 2.3 Å", "on_the_relaxed_bare_face": "each element's outermost atom lies at a depth of 0.0 Å for Bi, 0.2 Å for Y and 0.4 Å for Ni", "hse06_gap_eV": 0.22, "r2scan_rvv10_gap_without_spin_orbit_coupling_eV": 0.3, "spin_orbit_coupling_included": true, "bare_ionisation_energy_eV": 3.67, "bare_electron_affinity_eV": 3.45}, "film": {"formula": "CuAu3", "space_group": "Pm-3m", "lattice_lengths_A": [3.999, 3.999, 3.999], "face": "(110)", "cells_in_the_ending": 1, "outer_planes_before_relaxing": "Au₂, CuAu at 1.4 Å, Au₂ at 2.8 Å", "on_the_relaxed_bare_face": "each element's outermost atom lies at a depth of 0.0 Å for Au and 1.3 Å for Cu", "note": "The lattice lengths are the unstrained crystal's, and the bare levels the strained film's.", "bare_work_function_eV": 5.11}, "fit": "4 cells of CuAu₃(110) on 3 of YNiBi(110), with [001] along [1-1-2], in 87.6 Å² and 170 atoms; the film is strained by −1.6% and −1.6% in the plane and +2.5% along its normal", "values": {"electron_barrier_eV": 0.21, "hole_barrier_eV": 0.01, "work_of_separation_J_per_m2": 2.19, "shortest_distance_across_A": 2.5, "interface_dipole_eV": 1.46}, "standard_errors": {"work_of_separation_J_per_m2": 0.05, "electron_barrier_eV": 0.2, "hole_barrier_eV": 0.2, "interface_dipole_eV": 0.29, "shortest_distance_across_A": 0.06}, "definitions": {"electron_barrier_eV": "The substrate's conduction edge less the Fermi level.", "hole_barrier_eV": "The Fermi level less the substrate's valence edge.", "work_of_separation_J_per_m2": "The energy to part the interface into two relaxed slabs, with the film still strained.", "shortest_distance_across_A": "The shortest distance between an atom of the substrate and one of the film.", "interface_dipole_eV": "How far joining raises the film's levels against the substrate's, from where a common vacuum level puts them.", "standard_errors": "Rough allowances for tied endings, a field in a slab, charge in r²SCAN's bands or a semimetal's gap on the k-mesh. They aren't statistical, and leave out the method's own error."}, "search": ["the learned potential PET-MAD, with D3's dispersion, relaxed 32 placings of 3 pairs of endings, and has a work of separation of 2.14 J/m² for this one", "YNiBi ends, before relaxing and in one cell of its face, in YNiBi, YNiBi at 2.3 Å", "CuAu₃ ends, before relaxing and in one cell of its face, in Au₂, CuAu at 1.4 Å, Au₂ at 2.8 Å"], "other_endings": ["in the same DFT with CuAu₃ ending in Au, CuAu at 1.4 Å, Au₂ at 2.8 Å (the cut goes through a plane of Au₂, and leaves it partly filled, with Au), which ranks 0.01 J/m² behind: electron barrier 0.26 eV, hole barrier −0.04 eV, dipole +1.23 eV and work of separation 2.29 J/m², with a bare work function of 4.94 eV for CuAu₃ and Au–Ni nearest across (its joined cell's furthest atom, of Au, moved 2.73 Å; less sure, for charge in r²SCAN's own bands, a negative barrier and a rearranged joined cell)", "in the same DFT with CuAu₃ ending in CuAu, Au₂ at 1.4 Å, CuAu at 2.8 Å, which ranks 0.01 J/m² behind: electron barrier 0.22 eV, hole barrier 0.00 eV, dipole +1.05 eV and work of separation 2.17 J/m², with a bare work function of 4.72 eV for CuAu₃ and Cu–Ni nearest across (its joined cell's furthest atom, of Au, moved 1.43 Å; less sure, for charge in r²SCAN's own bands, a negative barrier and a rearranged joined cell)", "another pair of endings ties with the first, in this ranking or in the potential's alone, so its values could have come first"], "bonding": "shortest distance across 2.50 Å (Au–Ni, the film's atom first); contacts within 1.17 times their covalent radii and 0.7 Å of both atoms' shortest: Au–Ni 6.8 per nm² at 2.50–2.75 Å, Au–Bi 8.0 per nm² at 2.73–3.05 Å, Au–Y 13.7 per nm² at 2.84–3.44 Å", "structure": {"cell_A": [[4.545, 6.427, 0.0], [-9.09, 6.427, 0.0], [0.0, 0.0, 50.4]], "symbols": "Y Ni Bi Y Ni Bi Y Ni Bi Y Ni Bi Y Ni Bi Y Ni Bi Y Ni Bi Y Ni Bi Y Ni Bi Y Ni Bi Y Ni Bi Y Ni Bi Y Ni Bi Y Ni Bi Y Ni Bi Y Ni Bi Y Ni Bi Y Ni Bi Y Ni Bi Y Ni Bi Y Ni Bi Y Ni Bi Y Ni Bi Y Ni Bi Y Ni Bi Y Ni Bi Y Ni Bi Y Ni Bi Y Ni Bi Y Ni Bi Cu Au Au Au Cu Au Au Au Cu Au Au Au Cu Au Au Au Cu Au Au Au Cu Au Au Au Cu Au Au Au Cu Au Au Au Cu Au Au Au Cu Au Au Au Cu Au Au Au Cu Au Au Au Cu Au Au Au Cu Au Au Au Cu Au Au Au Cu Au Au Au Cu Au Au Au Cu Au Au Au Cu Au Au Au Cu Au Au Au", "substrate_atoms": 90, "positions_from_the_learned_potential_A": [[-2.28, 9.63, 7.51], [-4.55, 7.96, 7.66], [-2.27, 6.47, 7.34], [-4.55, 6.43, 9.72], [-2.27, 11.25, 9.71], [-4.55, 9.66, 9.74], [-2.27, 9.64, 12.02], [-4.54, 8.03, 12.02], [-2.27, 6.43, 12.02], [-4.54, 6.43, 14.29], [-2.27, 11.25, 14.29], [-4.54, 9.64, 14.29], [-2.27, 9.64, 16.57], [-4.54, 8.03, 16.57], [-2.27, 6.43, 16.57], [-4.54, 6.43, 18.84], [-2.27, 11.25, 18.84], [-4.54, 9.64, 18.84], [-2.27, 9.64, 21.11], [-4.54, 8.03, 21.11], [-2.27, 6.43, 21.11], [-4.53, 6.42, 23.41], [-6.81, 4.82, 23.38], [-4.55, 9.62, 23.38], [-2.28, 9.63, 25.61], [-4.55, 7.98, 25.7], [-2.25, 6.46, 25.77], [-4.54, 6.67, 28.36], [-6.8, 4.85, 27.95], [-4.58, 9.81, 27.7], [-6.82, 9.63, 7.51], [-0.0, 1.53, 7.66], [-6.82, 6.47, 7.34], [-4.55, 12.85, 9.72], [2.27, 4.82, 9.71], [-0.0, 3.23, 9.74], [-6.82, 9.64, 12.02], [0.0, 1.61, 12.02], [-6.82, 6.43, 12.02], [0.0, 0.0, 14.29], [2.27, 4.82, 14.29], [0.0, 3.21, 14.29], [2.27, 3.21, 16.57], [0.0, 1.61, 16.57], [-6.82, 6.43, 16.57], [0.0, 0.0, 18.84], [2.27, 4.82, 18.84], [0.0, 3.21, 18.84], [2.27, 3.21, 21.11], [0.0, 1.61, 21.11], [-6.82, 6.43, 21.11], [-4.53, 12.84, 23.4], [2.26, 4.83, 23.36], [-0.0, 3.21, 23.34], [2.22, 3.18, 25.59], [-0.0, 1.6, 25.63], [-6.77, 6.43, 25.73], [4.45, 6.46, 27.87], [2.21, 4.8, 27.71], [-0.05, 3.3, 27.96], [-2.28, 3.21, 7.51], [-0.0, 7.96, 7.66], [2.27, 6.47, 7.34], [-0.0, 6.43, 9.72], [-2.27, 4.82, 9.71], [-4.55, 3.23, 9.74], [-2.27, 3.21, 12.02], [-0.0, 8.03, 12.02], [2.27, 6.43, 12.02], [0.0, 6.43, 14.29], [-2.27, 4.82, 14.29], [-4.54, 3.21, 14.29], [-2.27, 3.21, 16.57], [-0.0, 8.03, 16.57], [2.27, 6.43, 16.57], [0.0, 6.43, 18.84], [-2.27, 4.82, 18.84], [0.0, 9.64, 18.84], [-2.27, 3.21, 21.11], [-0.0, 8.03, 21.11], [2.27, 6.43, 21.11], [-0.03, 6.43, 23.38], [-2.27, 4.84, 23.39], [-4.53, 3.21, 23.38], [-2.2, 3.24, 25.61], [0.01, 8.02, 25.66], [2.21, 6.45, 25.63], [0.17, 6.64, 28.28], [-2.19, 4.89, 27.91], [-4.48, 3.46, 27.66], [1.45, 2.18, 42.87], [-0.82, 3.78, 43.06], [-5.38, 9.41, 41.79], [1.46, 4.58, 41.79], [-0.83, 3.78, 40.25], [1.45, 2.18, 40.22], [1.44, 4.59, 38.82], [-5.37, 9.4, 38.82], [1.45, 2.18, 37.38], [-0.83, 3.78, 37.38], [-5.37, 9.41, 35.93], [1.45, 4.59, 35.93], [-0.83, 3.8, 34.45], [1.44, 2.2, 34.49], [1.49, 4.7, 32.98], [-5.39, 9.41, 33.01], [1.48, 2.21, 31.68], [-0.79, 3.94, 31.62], [-5.46, 9.08, 30.18], [1.71, 4.66, 30.16], [-3.1, 5.39, 42.87], [-5.37, 7.0, 43.06], [-0.83, 6.2, 41.79], [-3.09, 7.79, 41.79], [-5.38, 7.0, 40.25], [-3.1, 5.39, 40.22], [-3.1, 7.8, 38.82], [-0.82, 6.19, 38.82], [-3.1, 5.39, 37.38], [-5.37, 7.0, 37.38], [-0.83, 6.19, 35.93], [-3.1, 7.8, 35.93], [-5.37, 7.0, 34.51], [-3.08, 5.38, 34.51], [-3.04, 7.85, 33.01], [-0.78, 6.29, 32.96], [-3.23, 5.17, 31.94], [-5.21, 6.9, 31.71], [-2.0, 6.3, 30.12], [-2.26, 8.79, 29.18], [3.72, 5.39, 42.87], [1.45, 7.0, 43.06], [-7.65, 6.2, 41.79], [-0.82, 1.37, 41.79], [1.44, 7.0, 40.25], [3.72, 5.39, 40.22], [-0.83, 1.38, 38.82], [-7.64, 6.19, 38.82], [3.72, 5.39, 37.38], [1.45, 7.0, 37.38], [-7.64, 6.19, 35.93], [-0.83, 1.37, 35.93], [1.45, 6.99, 34.51], [3.71, 5.39, 34.49], [-0.86, 1.39, 33.04], [-7.67, 6.22, 33.02], [3.75, 5.54, 31.55], [1.33, 7.12, 31.22], [-7.45, 6.33, 30.12], [-0.63, 1.49, 30.24], [-0.82, 8.6, 42.87], [-3.1, 10.21, 43.06], [-3.11, 2.99, 41.79], [-5.36, 4.58, 41.79], [-3.1, 10.21, 40.25], [-0.83, 8.6, 40.22], [-5.38, 4.59, 38.82], [-3.09, 2.98, 38.82], [-0.83, 8.6, 37.38], [-3.1, 10.21, 37.38], [-3.1, 2.98, 35.93], [-5.37, 4.59, 35.93], [-3.14, 10.21, 34.5], [-0.83, 8.58, 34.54], [-5.48, 4.5, 33.12], [-3.16, 2.84, 33.0], [-0.9, 8.52, 31.5], [-3.21, 10.22, 31.54], [-2.88, 3.22, 29.99], [-5.34, 4.52, 30.31]], "relaxed_positions_A": [[-2.28, 9.63, 7.51], [-4.55, 7.96, 7.66], [-2.27, 6.47, 7.34], [-4.55, 6.43, 9.72], [-2.27, 11.25, 9.71], [-4.55, 9.66, 9.74], [-2.27, 9.64, 12.02], [-4.54, 8.03, 12.02], [-2.27, 6.43, 12.02], [-4.54, 6.43, 14.29], [-2.27, 11.25, 14.29], [-4.54, 9.64, 14.29], [-2.27, 9.64, 16.57], [-4.54, 8.03, 16.57], [-2.27, 6.43, 16.57], [-4.54, 6.43, 18.84], [-2.27, 11.25, 18.84], [-4.54, 9.64, 18.84], [-2.27, 9.64, 21.11], [-4.54, 8.03, 21.11], [-2.27, 6.43, 21.11], [-4.53, 6.43, 23.41], [-6.81, 4.82, 23.39], [-4.55, 9.63, 23.38], [-2.28, 9.61, 25.62], [-4.55, 8.0, 25.69], [-2.26, 6.44, 25.77], [-4.53, 6.67, 28.37], [-6.79, 4.83, 27.96], [-4.59, 9.8, 27.7], [-6.82, 9.63, 7.51], [-0.0, 1.53, 7.66], [-6.82, 6.47, 7.34], [-4.55, 12.85, 9.72], [2.27, 4.82, 9.71], [-0.0, 3.23, 9.74], [-6.82, 9.64, 12.02], [0.0, 1.61, 12.02], [-6.82, 6.43, 12.02], [0.0, 0.0, 14.29], [2.27, 4.82, 14.29], [0.0, 3.21, 14.29], [2.27, 3.21, 16.57], [0.0, 1.61, 16.57], [-6.82, 6.43, 16.57], [0.0, 0.0, 18.84], [2.27, 4.82, 18.84], [0.0, 3.21, 18.84], [2.27, 3.21, 21.11], [0.0, 1.61, 21.11], [-6.82, 6.43, 21.11], [-4.53, 12.85, 23.4], [2.27, 4.83, 23.35], [0.0, 3.22, 23.34], [2.22, 3.19, 25.59], [0.01, 1.6, 25.63], [-6.76, 6.42, 25.73], [4.47, 6.45, 27.86], [2.24, 4.85, 27.72], [-0.03, 3.32, 27.96], [-2.28, 3.21, 7.51], [-0.0, 7.96, 7.66], [2.27, 6.47, 7.34], [-0.0, 6.43, 9.72], [-2.27, 4.82, 9.71], [-4.55, 3.23, 9.74], [-2.27, 3.21, 12.02], [0.0, 8.03, 12.02], [2.27, 6.43, 12.02], [0.0, 6.43, 14.29], [-2.27, 4.82, 14.29], [-4.54, 3.21, 14.29], [-2.27, 3.21, 16.57], [0.0, 8.03, 16.57], [2.27, 6.43, 16.57], [0.0, 6.43, 18.84], [-2.27, 4.82, 18.84], [0.0, 9.64, 18.84], [-2.27, 3.21, 21.11], [0.0, 8.03, 21.11], [2.27, 6.43, 21.11], [-0.03, 6.44, 23.39], [-2.27, 4.84, 23.39], [-4.53, 3.22, 23.38], [-2.19, 3.22, 25.62], [0.02, 8.04, 25.66], [2.22, 6.45, 25.62], [0.14, 6.64, 28.23], [-2.2, 4.87, 27.95], [-4.49, 3.49, 27.63], [1.44, 2.17, 42.84], [-0.83, 3.78, 43.04], [-5.38, 9.41, 41.76], [1.45, 4.58, 41.76], [-0.84, 3.78, 40.22], [1.44, 2.17, 40.19], [1.44, 4.59, 38.79], [-5.37, 9.4, 38.79], [1.44, 2.17, 37.35], [-0.83, 3.78, 37.35], [-5.38, 9.41, 35.9], [1.44, 4.58, 35.9], [-0.84, 3.81, 34.4], [1.43, 2.2, 34.45], [1.46, 4.67, 32.96], [-5.4, 9.41, 33.0], [1.45, 2.22, 31.67], [-0.85, 3.95, 31.58], [-5.46, 9.07, 30.18], [1.66, 4.61, 30.14], [-3.1, 5.39, 42.84], [-5.37, 6.99, 43.04], [-0.84, 6.2, 41.76], [-3.09, 7.79, 41.76], [-5.38, 7.0, 40.22], [-3.1, 5.39, 40.19], [-3.11, 7.8, 38.79], [-0.83, 6.19, 38.79], [-3.1, 5.39, 37.35], [-5.38, 7.0, 37.35], [-0.83, 6.19, 35.9], [-3.1, 7.8, 35.9], [-5.38, 6.99, 34.46], [-3.08, 5.38, 34.45], [-3.03, 7.85, 32.98], [-0.75, 6.3, 32.96], [-3.27, 5.13, 31.88], [-5.21, 6.89, 31.73], [-1.95, 6.33, 30.16], [-2.27, 8.79, 29.15], [3.72, 5.39, 42.84], [1.44, 6.99, 43.04], [-7.66, 6.2, 41.76], [-0.82, 1.36, 41.76], [1.44, 7.0, 40.22], [3.71, 5.39, 40.19], [-0.84, 1.37, 38.79], [-7.64, 6.19, 38.79], [3.71, 5.39, 37.35], [1.44, 7.0, 37.35], [-7.65, 6.19, 35.9], [-0.83, 1.37, 35.9], [1.46, 6.97, 34.46], [3.7, 5.4, 34.43], [-0.87, 1.4, 33.01], [-7.69, 6.21, 33.0], [3.75, 5.55, 31.46], [1.32, 7.09, 31.14], [-7.43, 6.39, 30.1], [-0.66, 1.51, 30.2], [-0.83, 8.6, 42.84], [-3.1, 10.21, 43.04], [-3.11, 2.98, 41.76], [-5.37, 4.58, 41.76], [-3.11, 10.21, 40.22], [-0.83, 8.6, 40.19], [-5.38, 4.59, 38.79], [-3.1, 2.97, 38.79], [-0.83, 8.6, 37.35], [-3.1, 10.21, 37.35], [-3.1, 2.98, 35.9], [-5.38, 4.58, 35.9], [-3.17, 10.2, 34.45], [-0.83, 8.58, 34.53], [-5.5, 4.48, 33.11], [-3.19, 2.8, 32.96], [-0.89, 8.53, 31.46], [-3.23, 10.23, 31.51], [-2.92, 3.17, 29.93], [-5.36, 4.53, 30.29]], "largest_force_eV_per_A": 0.024}, "notes_on_the_results": {"warnings": ["The Fermi level has reached r²SCAN's own valence band, whose carriers hold it back, so the barriers are less sure. The edges are read just behind the relaxed atoms.", "The joined cell has rearranged, moving an atom of Au in CuAu₃ by 1.6 Å, and another search could end elsewhere."]}, "run_times": ["structure search with the learned potential PET-MAD and D3 (170 atoms): 539 s on 16 vCPUs (AMD EPYC).", "r²SCAN+rVV10 potentials and edges of a bulk crystal in our DFT code (3 atoms): 10 s on 16 vCPUs (AMD EPYC).", "HSE06 band edges of a bulk crystal in our DFT code (3 atoms): 12 s on 16 vCPUs (AMD EPYC).", "r²SCAN+rVV10 relaxation of a slab in our DFT code, 7 runs (80 to 170 atoms): 80 to 991 s each on 16 vCPUs (AMD EPYC, Intel Xeon).", "r²SCAN+rVV10 single point of a slab in our DFT code, 3 runs (170 atoms): 499 to 662 s each on 60 vCPUs (Intel Xeon).", "r²SCAN+rVV10 single point of a slab in our DFT code, 4 runs (80 to 90 atoms): 118 to 215 s each on 16 vCPUs (AMD EPYC, Intel Xeon)."]}